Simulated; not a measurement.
{"material": "amorphous Si₆₀Y₄₀ oxynitride with 36% N", "family": "silicate, aluminate and oxynitride glasses", "design": {"Al": 0, "Mg": 0, "Sr": 0, "La": 0, "Y": 40, "Sc": 0, "Ta": 0, "Ti": 0, "nitrogen": 36}, "nominal_atomic_percent": {"Si": 23.76, "Y": 15.84, "O": 38.66, "N": 21.75}, "method": "One small cell of this glass, which a learned potential quenched from the melt. r²SCAN in the DFT code relaxed the atoms without spin, in a cell whose volume the potential had set, and HSE06 was run on the result. A gap lies between a cell's highest filled and lowest empty levels at Γ, so tail and defect states count. The formation energy is from the elements' crystals and O₂ and N₂ molecules, with no correction. The quench is many orders of magnitude faster than any real melt's, and the glass has no hydrogen or pores, so a deposited film may be denser or lighter. This composition may crystallise, unmix or lose nitrogen when it is really melted.", "check_against_measurements": "None of these values has been checked against measurements.", "atoms_in_the_cell": {"N": 17, "O": 30, "Si": 18, "Y": 13}, "shows_crystalline_order": false, "formation_energy_ev_per_atom": -2.575, "r2scan_gap_ev": 3.707, "hse06_gap_ev": 4.589, "relaxation": {"converged": true, "steps": 8, "energy_change_ev": -0.125, "largest_force_left_ev_per_angstrom": 0.029}, "structure_from_the_learned_potential": {"cubic_cell_side_angstrom": 10.043, "positions_angstrom": {"N": [[9.042, 4.112, 3.562], [7.777, 6.201, 8.525], [7.504, 4.526, 5.853], [5.044, 3.165, 6.915], [2.726, 3.762, 1.919], [2.679, 6.51, 2.654], [7.653, 5.267, 1.212], [2.321, 7.538, 8.133], [6.594, 7.122, 3.316], [8.424, 8.779, 8.635], [9.893, 6.628, 6.845], [1.816, 1.544, 0.517], [5.619, 8.912, 7.524], [4.675, 1.689, 1.123], [2.288, 2.113, 5.942], [8.546, 9.017, 3.607], [9.71, 2.788, 5.891]], "O": [[5.17, 5.867, 6.531], [4.179, 9.137, 0.284], [1.411, 7.874, 0.61], [0.416, 5.814, 9.59], [7.493, 0.969, 7.628], [5.614, 4.78, 9.362], [0.254, 0.975, 3.753], [6.415, 9.536, 4.845], [4.086, 8.465, 5.157], [7.077, 2.776, 2.023], [4.482, 0.797, 5.674], [6.365, 7.352, 0.567], [1.034, 3.516, 8.04], [9.423, 9.798, 1.22], [3.006, 5.742, 0.04], [9.92, 6.809, 2.445], [0.489, 1.001, 7.889], [1.264, 8.913, 2.957], [4.948, 5.432, 1.945], [7.931, 7.975, 6.094], [6.023, 9.768, 2.351], [3.781, 1.333, 8.169], [2.176, 6.386, 5.573], [7.826, 3.511, 9.039], [5.12, 4.207, 4.465], [3.008, 1.519, 3.19], [6.519, 0.329, 9.818], [9.477, 3.102, 1.059], [1.094, 8.861, 5.982], [7.459, 1.973, 4.674]], "Si": [[5.765, 4.4, 6.0], [9.817, 9.759, 2.8], [6.945, 9.624, 8.32], [5.264, 0.1, 0.904], [8.508, 7.429, 7.522], [3.343, 5.323, 1.677], [1.763, 6.733, 9.481], [8.322, 3.798, 2.02], [5.212, 9.34, 5.944], [1.366, 7.423, 2.249], [3.047, 2.023, 1.583], [6.879, 8.809, 3.416], [0.915, 2.292, 6.948], [3.859, 2.009, 6.673], [6.323, 6.316, 1.828], [8.347, 3.324, 4.957], [7.218, 4.977, 9.553], [1.4, 7.351, 6.62]], "Y": [[4.068, 6.334, 4.549], [4.978, 6.857, 8.551], [2.461, 9.947, 9.185], [8.761, 7.445, 0.481], [1.184, 2.96, 3.897], [2.412, 9.971, 4.687], [1.266, 3.728, 0.143], [9.099, 1.184, 9.642], [8.596, 0.257, 5.683], [5.646, 2.538, 9.018], [9.187, 4.601, 7.486], [8.701, 6.586, 4.447], [5.576, 2.212, 3.416]]}}, "structure_relaxed_by_dft": {"cubic_cell_side_angstrom": 10.043, "positions_angstrom": {"N": [[9.051, 4.107, 3.575], [7.771, 6.204, 8.515], [7.507, 4.538, 5.844], [5.065, 3.15, 6.91], [2.763, 3.748, 1.916], [2.652, 6.492, 2.666], [7.654, 5.292, 1.208], [2.338, 7.517, 8.122], [6.588, 7.13, 3.306], [8.433, 8.783, 8.627], [9.895, 6.643, 6.848], [1.791, 1.544, 0.504], [5.641, 8.922, 7.536], [4.657, 1.665, 1.099], [2.283, 2.11, 5.957], [8.536, 9.042, 3.633], [9.697, 2.758, 5.892]], "O": [[5.17, 5.859, 6.529], [4.173, 9.119, 0.267], [1.423, 7.878, 0.607], [0.413, 5.832, 9.562], [7.46, 1.003, 7.633], [5.613, 4.772, 9.362], [0.242, 0.96, 3.764], [6.381, 9.552, 4.835], [4.077, 8.432, 5.211], [7.084, 2.823, 2.021], [4.453, 0.776, 5.701], [6.329, 7.365, 0.548], [0.991, 3.45, 8.077], [9.416, 9.813, 1.236], [2.982, 5.735, 0.053], [9.89, 6.828, 2.425], [0.505, 0.94, 7.876], [1.249, 8.901, 2.963], [4.954, 5.449, 1.952], [7.912, 7.985, 6.088], [6.01, 9.748, 2.337], [3.772, 1.353, 8.184], [2.186, 6.331, 5.588], [7.846, 3.52, 9.058], [5.121, 4.209, 4.473], [2.996, 1.514, 3.177], [6.517, 0.311, 9.823], [9.503, 3.149, 1.072], [1.161, 8.841, 5.983], [7.43, 1.998, 4.663]], "Si": [[5.78, 4.399, 6.003], [9.816, 9.747, 2.811], [6.969, 9.649, 8.334], [5.262, 0.079, 0.892], [8.499, 7.443, 7.504], [3.353, 5.326, 1.686], [1.766, 6.743, 9.479], [8.336, 3.835, 2.023], [5.203, 9.336, 5.962], [1.347, 7.414, 2.242], [3.04, 2.005, 1.573], [6.869, 8.816, 3.421], [0.903, 2.254, 6.957], [3.861, 2.012, 6.686], [6.319, 6.342, 1.811], [8.341, 3.331, 4.959], [7.213, 4.98, 9.548], [1.414, 7.327, 6.615]], "Y": [[4.058, 6.318, 4.565], [4.974, 6.866, 8.518], [2.478, 9.938, 9.165], [8.761, 7.41, 0.441], [1.18, 2.953, 3.921], [2.438, 9.965, 4.69], [1.312, 3.772, 0.153], [9.221, 1.242, 9.696], [8.579, 0.294, 5.653], [5.694, 2.513, 8.976], [9.215, 4.615, 7.496], [8.65, 6.577, 4.453], [5.571, 2.245, 3.363]]}}, "run_times": ["a learned potential's quench at 7 K/ps in LAMMPS, 4 melts to a run, 4 runs (399 atoms): 2,966 to 3,333 s each on 4 vCPUs (AMD EPYC, Intel Xeon).", "a learned potential's quench of 6 small cells in LAMMPS (78 atoms): 165 s on 4 vCPUs (AMD EPYC).", "r²SCAN relaxation, 6 runs (78 to 81 atoms): 28 to 60 s each on 16 vCPUs (AMD EPYC, Intel Xeon).", "r²SCAN single point, 6 runs (78 to 81 atoms): 7 to 26 s each on 16 vCPUs (AMD EPYC, Intel Xeon).", "HSE06 single point, 6 runs (78 to 81 atoms): 14 to 28 s each on 16 vCPUs (AMD EPYC, Intel Xeon)."]}